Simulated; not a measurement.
{"material": "I4₁/a CaMoO₄(001) on Pnma GeS(001)", "family": "junctions of semiconductors and insulators", "design": {"substrate": "GeS", "film": "CaMoO4", "fit": 1}, "method": "One abrupt interface between two stoichiometric slabs in vacuum, at 0 K, with the film strained to the substrate. Indices are on the axes of each space group's standard setting. Each crystal was relaxed beforehand in r²SCAN+rVV10 in VASP. The learned potential PET-MAD ranked its faces and endings, and with D3 chose the arrangement, and but for magnetic metals and some other magnets set the film's thinning and inner displacements and each slab's far face, which DFT holds as they are. r²SCAN+rVV10 in our DFT code (PAW, 480 eV, dipole correction) relaxed up to 6 Å on each side of the interface, and the same atoms of each slab alone, for up to three pairs of endings. The values are those of the pair with the highest work of separation less the cost of its two cuts, which is the potential's less what the bare slabs gain in DFT. Band edges are those of the unstrained bulk crystals in HSE06, plus any spin–orbit shift from r²SCAN in VASP, lined up by the atoms' potentials in each slab's middle, and followed to the interface along any field there.", "check_against_measurements": {"summary": "The valence offsets were compared with published measurements on 103 pairs, whatever face was measured, and the conduction offsets on 40, many of them derived from measured gaps. They were 0.91 and 0.93 eV off (root mean square). Half of the valence offsets were within 0.38 eV, but 19 missed by over 1 eV, and the worst by 3.9 eV. Sorted afterwards, those with a face that is said to be made neutral by a partly filled plane, or with a warning of a field, did no better than predicting no change, and those with a gap of over 6 eV were about 1.2 eV off. The work and the dipole are unchecked. About a fifth of the library was added after this comparison: most of its magnets, ordered alloys and semimetals, every crystal of over 24 atoms, and those with Pr, Nd or a noble gas.", "properties": {"valence offset": {"bar": "missed, with a mean error in a change of 0.92 eV, against a bar of 0.35 and 1.76 for predicting no change", "least_change_taken_as_resolved": "0.95 eV"}, "conduction offset": {"bar": "missed, with a mean error in a change of 0.70 eV, against a bar of 0.35 and 1.42 for predicting no change", "least_change_taken_as_resolved": "0.95 eV"}}}, "known_limit": "Our DFT code often warns that a k-mesh, which is shifted off Γ, lacks the crystal's symmetry. For 107 bulk crystals with that warning, the HSE06 gaps were within 0.1 eV of VASP's. Its effect on the slabs is untested.", "warnings": ["Nothing tests how far the two crystals would react in time, or whether this interface could be grown. Other faces, endings or oxygen contents can give very different values."], "substrate": {"formula": "GeS", "space_group": "Pnma", "lattice_lengths_A": [10.519, 3.602, 4.409], "face": "(001)", "cells_in_the_ending": 1, "outer_planes_before_relaxing": "Ge, S₂ at 1.6 Å, Ge at 2.2 Å", "on_the_relaxed_bare_face": "each element's outermost atom lies at a depth of 0.0 Å for Ge and 1.2 Å for S", "hse06_gap_eV": 1.69, "r2scan_rvv10_gap_without_spin_orbit_coupling_eV": 1.3, "spin_orbit_coupling_included": true, "bare_ionisation_energy_eV": 5.12, "bare_electron_affinity_eV": 3.43}, "film": {"formula": "CaMoO4", "space_group": "I4_1/a", "lattice_lengths_A": [5.209, 5.209, 11.305], "face": "(001)", "cells_in_the_ending": 1, "outer_planes_before_relaxing": "O₂, CaMo at 1.0 Å, O₂ at 1.9 Å, O₂ at 2.8 Å", "on_the_relaxed_bare_face": "each element's outermost atom lies at a depth of 0.0 Å for O, 1.0 Å for Mo and 1.0 Å for Ca", "note": "The lattice lengths are the unstrained crystal's, and the bare levels the strained film's.", "hse06_gap_eV": 4.82, "r2scan_rvv10_gap_without_spin_orbit_coupling_eV": 3.75, "spin_orbit_coupling_included": true, "bare_ionisation_energy_eV": 8.49, "bare_electron_affinity_eV": 3.67}, "fit": "3 cells of CaMoO₄(001) on 2 of GeS(001), with [110] along [010], in 75.8 Å² and 206 atoms; the film is strained by −2.2% and −4.8% in the plane and +3.2% along its normal", "values": {"valence_offset_eV": -3.05, "conduction_offset_eV": 0.08, "work_of_separation_J_per_m2": 0.28, "shortest_distance_across_A": 2.93, "interface_dipole_eV": 0.32, "alignment": "between types I and II, as the two conduction edges are nearly level"}, "standard_errors": {}, "definitions": {"valence_offset_eV": "The film's valence edge less the substrate's.", "conduction_offset_eV": "The film's conduction edge less the substrate's.", "work_of_separation_J_per_m2": "The energy to part the interface into two relaxed slabs, with the film still strained.", "shortest_distance_across_A": "The shortest distance between an atom of the substrate and one of the film.", "interface_dipole_eV": "How far joining raises the film's levels against the substrate's, from where a common vacuum level puts them."}, "search": ["the learned potential PET-MAD, with D3's dispersion, relaxed 32 placings, and has a work of separation of 0.28 J/m² for this one", "GeS ends, before relaxing and in one cell of its face, in Ge, S₂ at 1.6 Å, Ge at 2.2 Å", "CaMoO₄ ends, before relaxing and in one cell of its face, in O₂, CaMo at 1.0 Å, O₂ at 1.9 Å, O₂ at 2.8 Å"], "other_endings": [], "bonding": "shortest distance across 2.93 Å (O–Ge, the film's atom first); contacts within 1.17 times their covalent radii and 0.7 Å of both atoms' shortest: Ca–Ge 2.6 per nm² at 3.34–3.42 Å", "structure": {"cell_A": [[-7.204, 0.0, 0.0], [-3.602, -10.519, 0.0], [0.0, 0.0, 57.6]], "symbols": "Ge S S Ge Ge S S Ge Ge S S Ge Ge S S Ge Ge S S Ge Ge S S Ge Ge S S Ge Ge S S Ge Ge S S Ge Ge S S Ge Ge S S Ge Ge S S Ge Ge S S Ge Ge S S Ge Ge S S Ge Ge S S Ge Ge S S Ge Ge S S Ge Ge S S Ge Ge S S Ge O O Ca Mo O O O O Ca Mo O O O O Ca Mo O O O O Ca Mo O O O O Ca Mo O O O O Ca Mo O O O O Ca Mo O O O O Ca Mo O O O O Ca Mo O O O O Ca Mo O O O O Ca Mo O O O O Ca Mo O O O O Ca Mo O O O O Ca Mo O O O O Ca Mo O O O O Ca Mo O O O O Ca Mo O O O O Ca Mo O O O O Ca Mo O O O O Ca Mo O O O O Ca Mo O O", "substrate_atoms": 80, "positions_from_the_learned_potential_A": [[-4.5, -10.05, 6.95], [-6.3, -9.04, 8.22], [-4.5, -1.59, 8.24], [-6.31, -6.6, 8.71], [-6.3, -1.27, 9.83], [-4.5, -6.89, 10.29], [-6.3, -3.63, 10.41], [-4.5, -9.26, 11.02], [-4.5, -3.94, 12.01], [-6.3, -8.91, 12.61], [-4.5, -1.59, 12.71], [-6.3, -6.56, 13.26], [-6.3, -1.3, 14.31], [-4.5, -6.85, 14.86], [-6.3, -3.66, 14.92], [-4.5, -9.22, 15.47], [-4.5, -3.96, 16.51], [-6.3, -8.92, 17.06], [-4.5, -1.59, 17.12], [-6.3, -6.56, 17.67], [-6.3, -1.3, 18.72], [-4.5, -6.85, 19.27], [-6.3, -3.66, 19.33], [-4.5, -9.22, 19.88], [-4.5, -3.96, 20.92], [-6.3, -8.92, 21.47], [-4.5, -1.59, 21.53], [-6.3, -6.56, 22.08], [-6.3, -1.3, 23.13], [-4.5, -6.86, 23.67], [-6.3, -3.65, 23.76], [-4.5, -9.22, 24.41], [-4.5, -3.99, 25.34], [-6.29, -8.91, 26.0], [-4.5, -1.63, 26.09], [-6.3, -6.52, 26.54], [-6.32, -1.37, 27.67], [-4.5, -6.78, 28.16], [-6.33, -3.79, 27.96], [-4.52, -4.67, 29.32], [-8.1, -10.05, 6.95], [-9.9, -9.04, 8.22], [-0.9, -1.59, 8.24], [-2.7, -6.6, 8.71], [-2.7, -1.27, 9.83], [-8.11, -6.89, 10.29], [-2.7, -3.63, 10.41], [-8.1, -9.26, 11.02], [-8.1, -3.94, 12.01], [-9.9, -8.91, 12.61], [-0.9, -1.59, 12.71], [-2.7, -6.56, 13.26], [-2.7, -1.3, 14.31], [-8.1, -6.85, 14.86], [-2.7, -3.66, 14.92], [-8.1, -9.22, 15.47], [-8.1, -3.96, 16.51], [-9.91, -8.92, 17.06], [-0.9, -1.59, 17.12], [-2.7, -6.56, 17.67], [-2.7, -1.3, 18.72], [-8.1, -6.85, 19.27], [-2.7, -3.66, 19.33], [-8.1, -9.22, 19.88], [-8.1, -3.96, 20.92], [-9.91, -8.92, 21.47], [-0.9, -1.59, 21.53], [-2.7, -6.56, 22.08], [-2.7, -1.3, 23.13], [-8.1, -6.86, 23.68], [-2.7, -3.65, 23.74], [-8.11, -9.21, 24.42], [-8.11, -3.99, 25.35], [-9.92, -8.89, 26.0], [-0.92, -1.62, 26.06], [-2.71, -6.5, 26.54], [-2.69, -1.36, 27.67], [-8.1, -6.85, 28.12], [-2.67, -3.81, 28.06], [-8.07, -4.76, 29.31], [-0.69, -0.82, 50.65], [-8.31, -4.98, 50.65], [-8.1, -2.9, 49.6], [-4.5, -2.9, 49.65], [-2.99, -2.63, 48.72], [-6.01, -3.17, 48.72], [-0.58, -1.44, 47.73], [-8.42, -4.36, 47.73], [-6.3, -4.65, 46.78], [-6.3, -1.15, 46.79], [-3.02, -3.24, 45.79], [-5.98, -2.56, 45.79], [-7.77, -4.32, 44.83], [-1.23, -1.48, 44.83], [-4.5, -2.9, 43.83], [-8.1, -2.9, 43.83], [-6.66, -2.58, 42.85], [-2.34, -3.22, 42.85], [-7.74, -4.97, 41.91], [-1.25, -0.83, 41.9], [-6.3, -1.15, 40.93], [-6.3, -4.65, 40.93], [-6.64, -3.24, 39.93], [-2.36, -2.57, 39.93], [-0.56, -0.81, 38.99], [-8.44, -4.99, 38.99], [-8.1, -2.9, 37.99], [-4.5, -2.9, 37.99], [-3.05, -2.58, 37.02], [-5.94, -3.22, 37.01], [-0.56, -1.46, 36.06], [-8.44, -4.33, 36.03], [-6.3, -4.65, 35.09], [-6.31, -1.14, 35.11], [-3.01, -3.22, 34.08], [-6.01, -2.58, 34.11], [-7.8, -4.35, 33.07], [-1.22, -1.41, 33.18], [-4.59, -2.89, 32.23], [-8.18, -2.85, 32.18], [-6.77, -2.53, 31.17], [-2.44, -3.0, 31.21], [-4.29, -4.32, 50.65], [-4.71, -8.49, 50.65], [-4.5, -6.41, 49.6], [-8.1, -6.41, 49.65], [-6.59, -6.13, 48.72], [-2.4, -6.68, 48.72], [-4.18, -4.94, 47.73], [-4.82, -7.87, 47.73], [-9.9, -8.16, 46.78], [-2.7, -4.65, 46.79], [-6.62, -6.75, 45.79], [-2.38, -6.06, 45.79], [-4.16, -7.83, 44.83], [-4.84, -4.99, 44.83], [-8.1, -6.41, 43.83], [-4.5, -6.41, 43.83], [-3.05, -6.09, 42.85], [-5.94, -6.72, 42.85], [-4.14, -8.48, 41.91], [-4.86, -4.34, 41.9], [-2.7, -4.65, 40.93], [-9.9, -8.16, 40.93], [-3.04, -6.74, 39.93], [-5.96, -6.07, 39.93], [-4.16, -4.32, 38.99], [-4.84, -8.49, 38.99], [-4.5, -6.41, 37.99], [-8.1, -6.41, 37.99], [-6.66, -6.09, 37.02], [-2.34, -6.72, 37.01], [-4.15, -4.98, 36.03], [-4.83, -7.83, 36.05], [-9.88, -8.16, 35.09], [-2.7, -4.65, 35.08], [-6.59, -6.73, 34.09], [-2.39, -6.08, 34.07], [-4.16, -7.89, 33.14], [-4.8, -4.95, 33.1], [-8.04, -6.42, 32.2], [-4.45, -6.43, 32.18], [-3.0, -6.23, 31.17], [-5.87, -6.71, 31.18], [-7.89, -7.83, 50.65], [-4.71, -1.48, 50.65], [-8.1, -9.91, 49.6], [-4.5, -9.91, 49.65], [-10.19, -9.64, 48.72], [-6.01, -10.18, 48.72], [-7.78, -8.45, 47.73], [-4.82, -0.85, 47.73], [-2.7, -1.15, 46.78], [-6.3, -8.16, 46.79], [-10.22, -10.26, 45.79], [-5.98, -9.57, 45.79], [-4.16, -0.81, 44.83], [-8.44, -8.49, 44.83], [-4.5, -9.91, 43.83], [-8.1, -9.91, 43.83], [-6.66, -9.59, 42.85], [-9.54, -10.23, 42.85], [-4.14, -1.46, 41.91], [-8.46, -7.84, 41.9], [-6.3, -8.16, 40.93], [-2.7, -1.15, 40.93], [-6.64, -10.25, 39.93], [-9.56, -9.58, 39.93], [-7.77, -7.83, 38.99], [-4.84, -1.48, 38.99], [-8.1, -9.91, 37.99], [-4.5, -9.91, 37.99], [-10.26, -9.59, 37.02], [-5.94, -10.23, 37.01], [-7.75, -8.48, 36.05], [-4.85, -0.83, 36.05], [-2.71, -1.14, 35.1], [-6.29, -8.16, 35.1], [-10.21, -10.23, 34.11], [-5.99, -9.58, 34.1], [-4.19, -0.86, 33.11], [-8.4, -8.44, 33.09], [-4.48, -9.92, 32.22], [-8.08, -9.92, 32.14], [-6.63, -9.7, 31.18], [-9.53, -10.15, 31.17]], "relaxed_positions_A": [[-4.5, -10.05, 6.95], [-6.3, -9.04, 8.22], [-4.5, -1.59, 8.24], [-6.31, -6.6, 8.71], [-6.3, -1.27, 9.83], [-4.5, -6.89, 10.29], [-6.3, -3.63, 10.41], [-4.5, -9.26, 11.02], [-4.5, -3.94, 12.01], [-6.3, -8.91, 12.61], [-4.5, -1.59, 12.71], [-6.3, -6.56, 13.26], [-6.3, -1.3, 14.31], [-4.5, -6.85, 14.86], [-6.3, -3.66, 14.92], [-4.5, -9.22, 15.47], [-4.5, -3.96, 16.51], [-6.3, -8.92, 17.06], [-4.5, -1.59, 17.12], [-6.3, -6.56, 17.67], [-6.3, -1.3, 18.72], [-4.5, -6.85, 19.27], [-6.3, -3.66, 19.33], [-4.5, -9.22, 19.88], [-4.5, -3.96, 20.92], [-6.3, -8.92, 21.47], [-4.5, -1.59, 21.53], [-6.3, -6.56, 22.08], [-6.3, -1.3, 23.13], [-4.5, -6.86, 23.67], [-6.3, -3.65, 23.77], [-4.5, -9.2, 24.38], [-4.5, -4.0, 25.33], [-6.29, -8.9, 25.99], [-4.49, -1.6, 26.05], [-6.3, -6.54, 26.53], [-6.32, -1.37, 27.62], [-4.5, -6.8, 28.17], [-6.33, -3.82, 27.87], [-4.54, -4.66, 29.24], [-8.1, -10.05, 6.95], [-9.9, -9.04, 8.22], [-0.9, -1.59, 8.24], [-2.7, -6.6, 8.71], [-2.7, -1.27, 9.83], [-8.11, -6.89, 10.29], [-2.7, -3.63, 10.41], [-8.1, -9.26, 11.02], [-8.1, -3.94, 12.01], [-9.9, -8.91, 12.61], [-0.9, -1.59, 12.71], [-2.7, -6.56, 13.26], [-2.7, -1.3, 14.31], [-8.1, -6.85, 14.86], [-2.7, -3.66, 14.92], [-8.1, -9.22, 15.47], [-8.1, -3.96, 16.51], [-9.91, -8.92, 17.06], [-0.9, -1.59, 17.12], [-2.7, -6.56, 17.67], [-2.7, -1.3, 18.72], [-8.1, -6.85, 19.27], [-2.7, -3.66, 19.33], [-8.1, -9.22, 19.88], [-8.1, -3.96, 20.92], [-9.91, -8.92, 21.47], [-0.9, -1.59, 21.53], [-2.7, -6.56, 22.08], [-2.7, -1.3, 23.13], [-8.1, -6.86, 23.68], [-2.71, -3.65, 23.75], [-8.11, -9.2, 24.4], [-8.11, -4.0, 25.34], [-9.92, -8.89, 25.99], [-0.91, -1.59, 26.01], [-2.71, -6.52, 26.53], [-2.69, -1.37, 27.63], [-8.11, -6.88, 28.13], [-2.67, -3.84, 27.97], [-8.07, -4.76, 29.24], [-0.69, -0.81, 50.59], [-8.32, -4.97, 50.59], [-8.1, -2.89, 49.54], [-4.5, -2.89, 49.59], [-2.99, -2.62, 48.66], [-6.01, -3.16, 48.66], [-0.58, -1.43, 47.68], [-8.42, -4.35, 47.67], [-6.3, -4.64, 46.72], [-6.3, -1.14, 46.74], [-3.02, -3.23, 45.73], [-5.98, -2.55, 45.73], [-7.77, -4.31, 44.77], [-1.24, -1.47, 44.77], [-4.5, -2.89, 43.77], [-8.1, -2.89, 43.77], [-6.66, -2.57, 42.79], [-2.34, -3.21, 42.79], [-7.74, -4.96, 41.85], [-1.26, -0.82, 41.85], [-6.3, -1.14, 40.87], [-6.3, -4.64, 40.87], [-6.64, -3.23, 39.87], [-2.36, -2.56, 39.87], [-0.57, -0.8, 38.93], [-8.44, -4.98, 38.93], [-8.1, -2.89, 37.93], [-4.5, -2.89, 37.93], [-3.06, -2.57, 36.96], [-5.94, -3.21, 36.95], [-0.55, -1.44, 36.03], [-8.45, -4.32, 36.0], [-6.31, -4.64, 35.03], [-6.31, -1.14, 35.06], [-3.0, -3.22, 34.04], [-6.01, -2.57, 34.07], [-7.81, -4.34, 33.05], [-1.2, -1.4, 33.17], [-4.59, -2.89, 32.17], [-8.18, -2.84, 32.15], [-6.77, -2.5, 31.15], [-2.45, -2.95, 31.19], [-4.29, -4.31, 50.59], [-4.71, -8.48, 50.59], [-4.5, -6.4, 49.54], [-8.1, -6.4, 49.59], [-6.59, -6.12, 48.66], [-2.41, -6.67, 48.66], [-4.18, -4.93, 47.68], [-4.82, -7.86, 47.67], [-9.91, -8.15, 46.72], [-2.7, -4.64, 46.74], [-6.63, -6.74, 45.73], [-2.38, -6.05, 45.73], [-4.17, -7.81, 44.77], [-4.84, -4.98, 44.77], [-8.1, -6.4, 43.77], [-4.5, -6.4, 43.77], [-3.06, -6.08, 42.79], [-5.94, -6.71, 42.79], [-4.14, -8.47, 41.85], [-4.86, -4.32, 41.85], [-2.7, -4.64, 40.87], [-9.9, -8.15, 40.87], [-3.04, -6.73, 39.87], [-5.97, -6.06, 39.87], [-4.17, -4.31, 38.93], [-4.84, -8.48, 38.93], [-4.5, -6.4, 37.93], [-8.1, -6.4, 37.93], [-6.66, -6.08, 36.96], [-2.34, -6.71, 36.95], [-4.15, -4.96, 36.01], [-4.84, -7.84, 36.02], [-9.88, -8.15, 35.03], [-2.7, -4.64, 35.04], [-6.59, -6.72, 34.06], [-2.39, -6.07, 34.04], [-4.17, -7.89, 33.14], [-4.79, -4.93, 33.1], [-8.04, -6.4, 32.15], [-4.44, -6.42, 32.17], [-3.0, -6.24, 31.18], [-5.86, -6.71, 31.18], [-7.89, -7.82, 50.59], [-4.71, -1.47, 50.59], [-8.1, -9.9, 49.54], [-4.5, -9.9, 49.59], [-10.2, -9.63, 48.66], [-6.01, -10.17, 48.66], [-7.78, -8.44, 47.68], [-4.82, -0.84, 47.67], [-2.7, -1.14, 46.72], [-6.3, -8.15, 46.74], [-10.23, -10.25, 45.73], [-5.98, -9.56, 45.73], [-4.17, -0.8, 44.77], [-8.44, -8.48, 44.77], [-4.5, -9.9, 43.77], [-8.1, -9.9, 43.77], [-6.66, -9.58, 42.79], [-9.54, -10.22, 42.79], [-4.14, -1.45, 41.85], [-8.46, -7.83, 41.85], [-6.3, -8.15, 40.87], [-2.7, -1.14, 40.87], [-6.64, -10.24, 39.87], [-9.57, -9.57, 39.87], [-7.77, -7.81, 38.93], [-4.84, -1.47, 38.93], [-8.1, -9.9, 37.93], [-4.5, -9.9, 37.93], [-10.26, -9.58, 36.96], [-5.94, -10.22, 36.95], [-7.75, -8.47, 36.02], [-4.85, -0.82, 36.02], [-2.71, -1.14, 35.04], [-6.29, -8.15, 35.05], [-10.2, -10.22, 34.06], [-5.99, -9.58, 34.05], [-4.2, -0.87, 33.11], [-8.38, -8.43, 33.09], [-4.47, -9.91, 32.16], [-8.07, -9.91, 32.14], [-6.63, -9.71, 31.17], [-9.5, -10.14, 31.15]], "largest_force_eV_per_A": 0.058}, "notes_on_the_results": {"warnings": ["In the slab of CaMoO₄, the elements' potentials have shifted from the bulk's by amounts that differ by 0.34 eV, and their mean places its edges."]}, "run_times": ["structure search with the learned potential PET-MAD and D3 (206 atoms): 481 s on 16 vCPUs (AMD EPYC).", "r²SCAN+rVV10 potentials and edges of a bulk crystal in our DFT code, 2 runs (8 to 12 atoms): 6 s each on 16 vCPUs (AMD EPYC, Intel Xeon).", "HSE06 band edges of a bulk crystal in our DFT code, 2 runs (8 to 12 atoms): 6 to 10 s each on 16 vCPUs (AMD EPYC).", "r²SCAN+rVV10 relaxation of a slab in our DFT code, 3 runs (80 to 206 atoms): 87 to 852 s each on 16 vCPUs (AMD EPYC).", "r²SCAN+rVV10 single point of a slab in our DFT code, 3 runs (80 to 206 atoms): 40 to 292 s each on 16 vCPUs (AMD EPYC, Intel Xeon)."]}